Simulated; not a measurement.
{"material": "Fd-3m Gd₂Ti₂O₇(110) on P-4m2 InGaP₂(100) [zincblende (110)]", "family": "junctions of semiconductors and insulators", "design": {"substrate": "InGaP2", "film": "Gd2Ti2O7", "fit": 1}, "method": "One abrupt interface between two stoichiometric slabs in vacuum, at 0 K, with the film strained to the substrate. Indices are on the axes of each space group's standard setting. Each crystal was relaxed beforehand in r²SCAN+rVV10 in VASP. The learned potential PET-MAD ranked its faces and endings, and with D3 chose the arrangement, and but for magnetic metals and some other magnets set the film's thinning and inner displacements and each slab's far face, which DFT holds as they are. r²SCAN+rVV10 in our DFT code (PAW, 480 eV, dipole correction) relaxed up to 6 Å on each side of the interface, and the same atoms of each slab alone, for up to three pairs of endings. The values are those of the pair with the highest work of separation less the cost of its two cuts, which is the potential's less what the bare slabs gain in DFT. Band edges are those of the unstrained bulk crystals in HSE06, plus any spin–orbit shift from r²SCAN in VASP, lined up by the atoms' potentials in each slab's middle, and followed to the interface along any field there.", "check_against_measurements": {"summary": "The valence offsets were compared with published measurements on 103 pairs, whatever face was measured, and the conduction offsets on 40, many of them derived from measured gaps. They were 0.91 and 0.93 eV off (root mean square). Half of the valence offsets were within 0.38 eV, but 19 missed by over 1 eV, and the worst by 3.9 eV. Sorted afterwards, those with a face that is said to be made neutral by a partly filled plane, or with a warning of a field, did no better than predicting no change, and those with a gap of over 6 eV were about 1.2 eV off. The work and the dipole are unchecked. About a fifth of the library was added after this comparison: most of its magnets, ordered alloys and semimetals, every crystal of over 24 atoms, and those with Pr, Nd or a noble gas.", "properties": {"valence offset": {"bar": "missed, with a mean error in a change of 0.92 eV, against a bar of 0.35 and 1.76 for predicting no change", "least_change_taken_as_resolved": "0.95 eV"}, "conduction offset": {"bar": "missed, with a mean error in a change of 0.70 eV, against a bar of 0.35 and 1.42 for predicting no change", "least_change_taken_as_resolved": "0.95 eV"}}}, "known_limit": "Where our DFT code holds a lanthanide's 4f shell in the core, it uses pslibrary's PAW files with an added f projector. That projector was set by agreement with VASP, so a repeat in VASP isn't wholly independent.", "warnings": ["Under this face, InGaP₂'s ordered cell has planes with unlike shares of In and Ga, where a random alloy's are alike. So its bare levels and the values belong to this ordering and ending, and needn't be the alloy's.", "The 4f electrons of Gd are held in the core, as for a trivalent atom, by pslibrary's PAW files with an added f projector that was set by agreement with VASP.", "InGaP₂ is a small ordered cell, which stands for a crystal whose mixed atoms are usually disordered. Its gap and band edges may differ from a random one's by a few tenths of an eV.", "Nothing tests how far the two crystals would react in time, or whether this interface could be grown. Other faces, endings or oxygen contents can give very different values."], "caution": "Some of these results are doubtful; see the notes after them.", "substrate": {"formula": "InGaP2", "space_group": "P-4m2", "lattice_lengths_A": [3.985, 3.985, 5.709], "face": "(100)", "cells_in_the_ending": 1, "outer_planes_before_relaxing": "InP, GaP at 2.0 Å", "on_the_relaxed_bare_face": "each element's outermost atom lies at a depth of 0.0 Å for P, 0.6 Å for In and 2.1 Å for Ga", "hse06_gap_eV": 1.78, "r2scan_rvv10_gap_without_spin_orbit_coupling_eV": 1.39, "spin_orbit_coupling_included": true, "bare_ionisation_energy_eV": 5.42, "bare_electron_affinity_eV": 3.63}, "film": {"formula": "Gd2Ti2O7", "space_group": "Fd-3m", "lattice_lengths_A": [10.132, 10.132, 10.132], "face": "(110)", "cells_in_the_ending": 1, "outer_planes_before_relaxing": "O₂, GdTi at 0.3 Å, O₂ at 0.7 Å, Gd₂Ti₂O₆ at 2.1 Å (the cut goes through a plane of O₄, and leaves it partly filled, with O₂)", "on_the_relaxed_bare_face": "each element's outermost atom lies at a depth of 0.0 Å for O, 0.3 Å for Gd and 0.4 Å for Ti", "note": "The lattice lengths are the unstrained crystal's, and the bare levels the strained film's.", "hse06_gap_eV": 4.49, "r2scan_rvv10_gap_without_spin_orbit_coupling_eV": 3.29, "spin_orbit_coupling_included": true, "bare_ionisation_energy_eV": 6.83, "bare_electron_affinity_eV": 2.34}, "fit": "1 cell of Gd₂Ti₂O₇(110) on 3 of InGaP₂(100), with [1-10] along [011], in 68.2 Å² and 204 atoms; the film is strained by −2.4% and −3.7% in the plane and +2.5% along its normal", "values": {"valence_offset_eV": -2.73, "conduction_offset_eV": -0.02, "work_of_separation_J_per_m2": 0.46, "shortest_distance_across_A": 1.68, "interface_dipole_eV": -1.32, "alignment": "between types I and II, as the two conduction edges are nearly level"}, "standard_errors": {}, "definitions": {"valence_offset_eV": "The film's valence edge less the substrate's.", "conduction_offset_eV": "The film's conduction edge less the substrate's.", "work_of_separation_J_per_m2": "The energy to part the interface into two relaxed slabs, with the film still strained.", "shortest_distance_across_A": "The shortest distance between an atom of the substrate and one of the film.", "interface_dipole_eV": "How far joining raises the film's levels against the substrate's, from where a common vacuum level puts them."}, "search": ["the learned potential PET-MAD, with D3's dispersion, relaxed 32 placings of 2 pairs of endings, and has a work of separation of 0.70 J/m² for this one", "InGaP₂ ends, before relaxing and in one cell of its face, in InP, GaP at 2.0 Å", "Gd₂Ti₂O₇ ends, before relaxing and in one cell of its face, in O₂, GdTi at 0.3 Å, O₂ at 0.7 Å, Gd₂Ti₂O₆ at 2.1 Å (the cut goes through a plane of O₄, and leaves it partly filled, with O₂)", "InGaP₂'s indices are on its ordered cell's axes, and its (100) is the (110) face of its parent zincblende", "the potential has no spin, and was given Y in place of Gd"], "other_endings": ["in the same DFT with InGaP₂ ending in GaP, InP at 2.0 Å, which ranks 0.20 J/m² behind: valence offset −2.37 eV, conduction offset +0.34 eV, dipole −1.30 eV and work of separation 0.26 J/m², with a bare ionisation energy of 5.76 eV for InGaP₂ and O–P nearest across (its joined cell's furthest atom, of O, moved 0.66 Å; less sure, for next to no gap in the joined cell)"], "bonding": "shortest distance across 1.68 Å (O–P, the film's atom first); contacts within 1.17 times their covalent radii and 0.7 Å of both atoms' shortest: O–P 1.5 per nm² at 1.68 Å, O–In 1.5 per nm² at 2.19 Å, Gd–P 1.5 per nm² at 2.89 Å, Gd–In 1.5 per nm² at 3.31 Å, Ti–In 1.5 per nm² at 3.40 Å", "structure": {"cell_A": [[3.985, 5.709, 0.0], [-7.969, 5.709, 0.0], [0.0, 0.0, 60.48]], "symbols": "Ga P In P Ga P In P Ga P In P Ga P In P Ga P In P Ga P In P Ga P In P Ga P In P Ga P In P Ga P In P Ga P In P Ga P In P Ga P In P Ga P In P Ga P In P Ga P In P Ga P In P Ga P In P O O Gd Ti O O Gd Gd Ti Ti O O O O O O O O O O Gd Gd Ti Ti O O O O Gd Gd Ti Ti O O O O O O O O O O Gd Gd Ti Ti O O O O Gd Gd Ti Ti O O O O O O O O O O Gd Gd Ti Ti O O O O Gd Gd Ti Ti O O O O O O O O O O Gd Gd Ti Ti O O O O Gd Gd Ti Ti O O O O O O O O O O Gd Gd Ti Ti O O O O Gd Gd Ti Ti O O O O O O O O Gd Ti O O", "substrate_atoms": 72, "positions_from_the_learned_potential_A": [[-2.0, 8.21, 7.78], [-3.99, 7.16, 7.09], [-3.98, 5.73, 9.23], [-1.99, 9.89, 9.4], [-1.99, 8.55, 11.37], [-3.98, 7.23, 11.31], [-3.98, 5.71, 13.33], [-1.99, 9.87, 13.33], [-1.99, 8.56, 15.32], [-3.98, 7.26, 15.32], [-3.98, 5.71, 17.32], [-1.99, 9.87, 17.32], [-1.99, 8.56, 19.31], [-3.98, 7.26, 19.31], [-3.98, 5.71, 21.3], [-1.99, 9.87, 21.3], [-1.99, 8.56, 23.29], [-3.98, 7.26, 23.29], [-3.99, 5.71, 25.26], [-1.99, 9.88, 25.24], [-1.97, 8.57, 27.17], [-3.99, 7.32, 27.25], [-4.09, 5.6, 29.01], [-2.01, 9.77, 29.17], [-5.98, 8.21, 7.78], [-0.0, 1.45, 7.09], [0.0, 0.02, 9.23], [1.99, 4.18, 9.4], [-5.97, 8.55, 11.37], [0.0, 1.52, 11.31], [0.0, 0.0, 13.33], [1.99, 4.16, 13.33], [1.99, 2.85, 15.32], [-0.0, 1.55, 15.32], [0.0, 0.0, 17.32], [1.99, 4.16, 17.32], [1.99, 2.85, 19.31], [-0.0, 1.55, 19.31], [0.0, 0.0, 21.3], [1.99, 4.16, 21.3], [1.99, 2.85, 23.29], [-0.0, 1.55, 23.29], [-0.01, 0.01, 25.27], [1.99, 4.15, 25.31], [1.99, 2.91, 27.33], [-0.0, 1.56, 27.34], [-4.09, 11.05, 28.9], [2.01, 3.88, 29.51], [-2.0, 2.5, 7.78], [-0.0, 7.16, 7.09], [0.0, 5.73, 9.23], [-1.99, 4.18, 9.4], [-1.99, 2.84, 11.37], [0.0, 7.23, 11.31], [0.0, 5.71, 13.33], [-1.99, 4.16, 13.33], [-1.99, 2.85, 15.32], [-0.0, 7.26, 15.32], [0.0, 5.71, 17.32], [-1.99, 4.16, 17.32], [-1.99, 2.85, 19.31], [-0.0, 7.26, 19.31], [0.0, 5.71, 21.3], [-1.99, 4.16, 21.3], [-1.99, 2.85, 23.29], [-0.0, 7.26, 23.29], [0.02, 5.7, 25.26], [-1.99, 4.16, 25.31], [-2.01, 2.8, 27.25], [-0.0, 7.23, 27.3], [0.22, 5.52, 29.11], [-1.96, 4.16, 29.3], [-6.28, 6.38, 53.39], [-4.08, 9.54, 53.39], [1.59, 3.1, 53.08], [-4.0, 11.39, 53.01], [1.97, 5.43, 52.84], [-0.44, 1.96, 52.82], [-3.23, 8.71, 51.41], [-5.23, 5.86, 51.4], [0.93, 5.82, 51.34], [-1.17, 2.82, 51.32], [-5.42, 8.12, 51.34], [-1.25, 9.45, 51.41], [1.14, 7.69, 51.45], [-0.07, 4.28, 51.83], [-3.57, 11.08, 51.29], [-3.0, 6.41, 51.46], [1.92, 5.24, 49.92], [-0.4, 6.31, 49.93], [-2.06, 3.95, 49.94], [-0.3, 2.07, 49.9], [-0.2, 8.66, 49.74], [1.92, 2.86, 49.34], [3.81, 5.79, 49.4], [-2.26, 5.87, 49.85], [-6.37, 6.27, 49.17], [-4.02, 5.4, 49.23], [-2.41, 7.7, 49.23], [-4.0, 9.66, 49.17], [-1.27, 3.08, 47.75], [0.68, 5.84, 47.74], [-5.11, 5.76, 47.71], [-3.11, 8.61, 47.71], [0.72, 8.0, 47.77], [0.81, 3.68, 47.69], [-4.82, 7.69, 47.69], [-1.54, 9.64, 47.72], [-1.57, 5.36, 47.71], [3.1, 6.3, 47.75], [-4.0, 5.34, 46.24], [-6.33, 6.26, 46.24], [-3.98, 9.63, 46.24], [-2.37, 7.69, 46.24], [1.81, 2.95, 45.9], [-0.18, 8.66, 45.9], [-2.18, 5.8, 45.9], [3.8, 5.8, 45.9], [-0.35, 6.26, 45.56], [1.97, 5.34, 45.57], [-0.37, 1.98, 45.56], [-1.99, 3.91, 45.56], [-3.17, 8.66, 44.06], [-5.17, 5.8, 44.07], [0.81, 5.8, 44.06], [-1.18, 2.95, 44.06], [-5.21, 7.96, 44.07], [-1.14, 9.35, 44.06], [1.16, 7.69, 44.06], [0.47, 3.91, 44.07], [-3.53, 11.04, 44.06], [-2.81, 6.27, 44.06], [1.98, 5.34, 42.57], [-0.35, 6.26, 42.57], [-1.99, 3.92, 42.57], [-0.37, 1.98, 42.57], [-0.18, 8.66, 42.23], [1.81, 2.95, 42.23], [3.8, 5.8, 42.23], [-2.18, 5.8, 42.23], [-6.33, 6.26, 41.89], [-4.0, 5.34, 41.89], [-2.37, 7.69, 41.89], [-3.98, 9.62, 41.89], [-1.18, 2.95, 40.39], [0.81, 5.8, 40.39], [-5.16, 5.8, 40.39], [-3.17, 8.66, 40.39], [0.77, 7.96, 40.39], [0.85, 3.64, 40.39], [-4.82, 7.69, 40.39], [-1.52, 9.62, 40.39], [-1.54, 5.34, 40.39], [3.16, 6.27, 40.39], [-4.0, 5.34, 38.89], [-6.33, 6.26, 38.89], [-3.98, 9.63, 38.9], [-2.37, 7.69, 38.89], [1.81, 2.95, 38.56], [-0.18, 8.66, 38.55], [-2.18, 5.8, 38.55], [3.8, 5.8, 38.56], [-0.35, 6.26, 38.22], [1.97, 5.34, 38.22], [-0.37, 1.98, 38.21], [-1.99, 3.91, 38.22], [-3.24, 8.77, 36.83], [-5.27, 5.83, 36.85], [0.86, 5.76, 36.78], [-1.14, 2.92, 36.8], [-5.24, 7.98, 36.69], [-1.17, 9.39, 36.75], [1.16, 7.69, 36.73], [0.45, 3.92, 36.72], [-3.55, 11.08, 36.73], [-2.87, 6.28, 36.67], [1.97, 5.38, 35.23], [-0.37, 6.25, 35.22], [-1.98, 3.94, 35.26], [-0.39, 2.0, 35.21], [-0.07, 8.57, 35.08], [1.81, 2.94, 34.76], [3.71, 5.89, 34.69], [-2.15, 5.77, 35.04], [-6.34, 6.29, 34.51], [-4.0, 5.21, 34.45], [-2.26, 7.76, 34.55], [-4.03, 9.64, 34.56], [-1.19, 2.94, 33.16], [0.8, 5.83, 33.13], [-5.08, 5.84, 33.17], [-3.18, 8.6, 33.25], [0.61, 8.11, 33.1], [0.77, 3.71, 33.06], [-4.8, 7.69, 32.98], [-2.03, 9.98, 32.63], [-1.58, 5.3, 33.07], [3.02, 6.37, 33.02], [-3.96, 5.42, 31.49], [-2.4, 7.63, 31.72], [-0.47, 8.79, 31.34], [-2.09, 5.88, 31.45], [-0.22, 6.42, 31.02], [-2.05, 3.56, 30.84]], "relaxed_positions_A": [[-2.0, 8.21, 7.78], [-3.99, 7.16, 7.09], [-3.98, 5.73, 9.23], [-1.99, 9.89, 9.4], [-1.99, 8.55, 11.37], [-3.98, 7.23, 11.31], [-3.98, 5.71, 13.33], [-1.99, 9.87, 13.33], [-1.99, 8.56, 15.32], [-3.98, 7.26, 15.32], [-3.98, 5.71, 17.32], [-1.99, 9.87, 17.32], [-1.99, 8.56, 19.31], [-3.98, 7.26, 19.31], [-3.98, 5.71, 21.3], [-1.99, 9.87, 21.3], [-1.99, 8.56, 23.29], [-3.98, 7.26, 23.29], [-4.02, 5.73, 25.28], [-2.03, 9.89, 25.26], [-2.07, 8.69, 27.29], [-4.05, 7.38, 27.22], [-4.33, 5.64, 28.92], [-2.26, 9.88, 29.28], [-5.98, 8.21, 7.78], [-0.0, 1.45, 7.09], [0.0, 0.02, 9.23], [1.99, 4.18, 9.4], [-5.97, 8.55, 11.37], [0.0, 1.52, 11.31], [0.0, 0.0, 13.33], [1.99, 4.16, 13.33], [1.99, 2.85, 15.32], [0.0, 1.55, 15.32], [0.0, 0.0, 17.32], [1.99, 4.16, 17.32], [1.99, 2.85, 19.31], [0.0, 1.55, 19.31], [0.0, 0.0, 21.3], [1.99, 4.16, 21.3], [1.99, 2.85, 23.29], [0.0, 1.55, 23.29], [-0.05, 0.04, 25.34], [1.96, 4.17, 25.29], [1.88, 2.95, 27.35], [-0.04, 1.51, 27.39], [-4.21, 11.65, 29.74], [2.02, 3.9, 29.49], [-2.0, 2.5, 7.78], [-0.0, 7.16, 7.09], [0.0, 5.73, 9.23], [-1.99, 4.18, 9.4], [-1.99, 2.84, 11.37], [0.0, 7.23, 11.31], [0.0, 5.71, 13.33], [-1.99, 4.16, 13.33], [-1.99, 2.85, 15.32], [0.0, 7.26, 15.32], [0.0, 5.71, 17.32], [-1.99, 4.16, 17.32], [-1.99, 2.85, 19.31], [0.0, 7.26, 19.31], [0.0, 5.71, 21.3], [-1.99, 4.16, 21.3], [-1.99, 2.85, 23.29], [0.0, 7.26, 23.29], [0.0, 5.75, 25.3], [-2.01, 4.21, 25.26], [-1.97, 2.81, 27.16], [-0.04, 7.34, 27.33], [0.26, 5.51, 29.02], [-2.07, 4.37, 29.06], [-6.19, 6.22, 53.43], [-3.99, 9.38, 53.43], [1.68, 2.94, 53.12], [-3.9, 11.23, 53.06], [2.06, 5.26, 52.88], [-0.35, 1.8, 52.86], [-3.14, 8.55, 51.45], [-5.13, 5.69, 51.44], [1.02, 5.65, 51.38], [-1.08, 2.66, 51.37], [-5.33, 7.96, 51.38], [-1.16, 9.29, 51.45], [1.23, 7.53, 51.49], [0.02, 4.12, 51.87], [-3.47, 10.92, 51.33], [-2.9, 6.25, 51.5], [2.01, 5.07, 49.96], [-0.31, 6.15, 49.97], [-1.97, 3.79, 49.98], [-0.21, 1.91, 49.94], [-0.11, 8.5, 49.78], [2.01, 2.7, 49.38], [3.9, 5.63, 49.44], [-2.17, 5.71, 49.89], [-6.28, 6.1, 49.22], [-3.93, 5.24, 49.27], [-2.32, 7.54, 49.27], [-3.91, 9.5, 49.21], [-1.17, 2.92, 47.79], [0.77, 5.68, 47.78], [-5.01, 5.6, 47.76], [-3.02, 8.45, 47.75], [0.81, 7.84, 47.81], [0.9, 3.52, 47.73], [-4.73, 7.53, 47.73], [-1.45, 9.48, 47.76], [-1.48, 5.2, 47.75], [3.19, 6.14, 47.8], [-3.91, 5.18, 46.28], [-6.24, 6.1, 46.28], [-3.89, 9.47, 46.28], [-2.28, 7.53, 46.28], [1.9, 2.79, 45.94], [-0.09, 8.5, 45.94], [-2.08, 5.64, 45.94], [3.89, 5.64, 45.94], [-0.26, 6.1, 45.6], [2.07, 5.18, 45.61], [-0.28, 1.82, 45.6], [-1.89, 3.75, 45.61], [-3.08, 8.5, 44.11], [-5.07, 5.64, 44.11], [0.9, 5.64, 44.11], [-1.09, 2.79, 44.11], [-5.11, 7.8, 44.11], [-1.05, 9.19, 44.11], [1.25, 7.53, 44.11], [0.56, 3.75, 44.11], [-3.44, 10.88, 44.11], [-2.72, 6.11, 44.11], [2.07, 5.18, 42.61], [-0.26, 6.1, 42.61], [-1.89, 3.76, 42.61], [-0.28, 1.82, 42.61], [-0.09, 8.5, 42.27], [1.9, 2.79, 42.27], [3.89, 5.64, 42.27], [-2.09, 5.64, 42.27], [-6.24, 6.1, 41.93], [-3.91, 5.18, 41.93], [-2.27, 7.53, 41.93], [-3.89, 9.46, 41.93], [-1.09, 2.79, 40.43], [0.9, 5.64, 40.43], [-5.07, 5.64, 40.43], [-3.08, 8.5, 40.43], [0.86, 7.8, 40.43], [0.95, 3.48, 40.43], [-4.72, 7.53, 40.43], [-1.43, 9.46, 40.44], [-1.45, 5.17, 40.43], [3.26, 6.11, 40.43], [-3.91, 5.18, 38.94], [-6.24, 6.1, 38.94], [-3.89, 9.47, 38.94], [-2.28, 7.53, 38.94], [1.9, 2.79, 38.6], [-0.09, 8.5, 38.6], [-2.08, 5.64, 38.6], [3.89, 5.64, 38.6], [-0.26, 6.1, 38.26], [2.07, 5.18, 38.26], [-0.28, 1.82, 38.26], [-1.89, 3.75, 38.26], [-3.12, 8.58, 36.73], [-5.17, 5.66, 36.77], [0.95, 5.61, 36.78], [-1.04, 2.76, 36.8], [-5.17, 7.83, 36.71], [-1.01, 9.19, 36.71], [1.26, 7.51, 36.76], [0.54, 3.77, 36.78], [-3.47, 10.9, 36.8], [-2.74, 6.15, 36.73], [2.02, 5.18, 35.27], [-0.25, 6.13, 35.19], [-1.89, 3.88, 35.46], [-0.32, 1.76, 35.38], [0.17, 8.46, 34.97], [1.76, 2.79, 34.8], [3.78, 5.71, 34.75], [-2.04, 5.63, 35.03], [-6.28, 6.11, 34.56], [-3.92, 5.13, 34.52], [-2.18, 7.63, 34.56], [-3.96, 9.46, 34.63], [-0.9, 2.41, 32.14], [0.81, 5.65, 33.09], [-5.0, 5.7, 33.18], [-3.13, 8.45, 33.28], [0.9, 7.99, 32.92], [0.71, 3.49, 33.03], [-4.77, 7.55, 33.06], [-1.9, 9.78, 32.75], [-1.56, 5.19, 33.08], [3.12, 6.08, 33.08], [-3.95, 5.3, 31.59], [-2.41, 7.51, 31.71], [-0.49, 8.7, 31.23], [-2.07, 5.75, 31.46], [-0.24, 6.28, 31.02], [-2.1, 3.63, 30.57]], "largest_force_eV_per_A": 0.176}, "notes_on_the_results": {"warnings": ["In the slab of Gd₂Ti₂O₇, the elements' potentials have shifted from the bulk's by amounts that differ by 0.34 eV, and their mean places its edges.", "Gd₂Ti₂O₇'s bare levels, and so the dipole, are those of its partly filled plane, and may be far from a real surface's. So may the line-up, where the crystals hardly bond.", "Relaxation hadn't settled in the joined cell (0.18 eV/Å)."]}, "run_times": ["structure search with the learned potential PET-MAD and D3 (204 atoms): 676 s on 16 vCPUs (AMD EPYC).", "r²SCAN+rVV10 potentials and edges of a bulk crystal in our DFT code (4 atoms): 5 s on 16 vCPUs (AMD EPYC).", "HSE06 band edges of a bulk crystal in our DFT code (4 atoms): 8 s on 16 vCPUs (AMD EPYC).", "r²SCAN+rVV10 potentials and edges of a bulk crystal in our DFT code (22 atoms): 9 s on 16 vCPUs (AMD EPYC).", "HSE06 band edges of a bulk crystal in our DFT code (22 atoms): 91 s on 60 vCPUs (AMD EPYC).", "r²SCAN+rVV10 relaxation of a slab in our DFT code, 6 runs (132 to 204 atoms): 348 to 6,489 s each on 16 vCPUs (AMD EPYC).", "r²SCAN+rVV10 single point of a slab in our DFT code, 3 runs (132 to 204 atoms): 334 to 9,843 s each on 16 vCPUs (AMD EPYC, Intel Xeon).", "r²SCAN+rVV10 relaxation of a slab in our DFT code, 2 runs (72 atoms): 40 to 65 s each on 16 vCPUs (AMD EPYC, Intel Xeon).", "r²SCAN+rVV10 single point of a slab in our DFT code, 2 runs (72 atoms): 30 to 31 s each on 16 vCPUs (AMD EPYC)."]}